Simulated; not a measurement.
{"formula": "HfNb3S6", "space_group": "P6_322", "property": "plasma frequency and Fermi velocity", "method": {"name": "r²SCAN", "program": "The DFT code and BoltzTraP2 26.3.1", "known_error": "In our tests on 28 metals, its plasma frequencies missed the measured ones by 13% in the median and were mostly too high, most of all in the magnets Fe and FeSn, at 1.7 and 2.6 times the measured."}, "notes": ["BoltzTraP2 interpolated the bands from 260 irreducible k-points. The sums over the Fermi surface are at 300 K, without spin–orbit coupling. The plasma frequency is Drude's, unscreened. All electrons are taken to have one mean free path λ, which isn't calculated. Correlations that make electrons heavier are left out.", "These are the figures of the magnetic order that is given, and can change much with that order.", "The remaining notes are on the crystal's structure and ground state.", "r²SCAN can give a metal moments that are too large, or that the real one lacks, and can choose the wrong order."], "values": {"plasma_frequency_eV": 1.03, "rms_fermi_velocity_1e5_m_per_s": 1.52, "resistivity_times_mean_free_path_1e-16_ohm_m2": 79.9, "lowest_plasma_frequency_eV": 0.85, "highest_plasma_frequency_eV": 1.32, "resistivity_times_mean_free_path_along_best_axis_1e-16_ohm_m2": 56.6, "resistivity_times_mean_free_path_along_worst_axis_1e-16_ohm_m2": 101, "spin_polarisation_of_current_percent": 28}, "structure": {"cell": {"a": 5.801, "c": 12.9}, "sites": [["Hf", "2c", "1/3", "2/3", 0.25], ["Nb", "2a", 0, 0, 0], ["Nb", "4f", "1/3", "2/3", 0.5017], ["S", "12i", 0.0003, 0.3324, 0.877]], "relaxed_in": "r²SCAN", "starting_structure": "a guess, made by putting other elements into another crystal's structure, and relaxing or resizing it with learned potentials"}, "ground_state": {"method": "r²SCAN", "program": "dft", "energy_above_hull_meV_per_atom": 23, "magnetic_order": "ferromagnetic"}, "notes_on_the_results": {"notes": ["The plasma frequency is 0.85 eV in the ab plane and 1.32 along c, with a root mean square of 1.03.", "The resistivity times λ is 101 × 10⁻¹⁶ Ω m² in the ab plane and 56.6 along c, with a harmonic mean of 79.9.", "The mean plasma frequency is 0.83 eV for the majority spin and 0.62 eV for the minority spin, which add in squares. In these sums the two spins have 0.28 and 0.05 states per eV and atom, with root-mean-square velocities of 1.32 and 2.33 × 10⁵ m/s. With one relaxation time, the current's spin polarisation is 28%, in favour of the majority spin."]}, "run_times": {"this_property": ["r²SCAN single point with band energies, 5 runs (20 atoms, 240 k-points, spin-polarised): from 64 s (bands at 42 k-points) to 3.5 min (bands at 320 k-points) on 16 vCPUs (AMD EPYC), summing to 11 min.", "BoltzTraP2, band interpolation and Boltzmann transport, 3 runs (20 atoms, 10 bands): from 3 s (42 irreducible k-points) to 4 s (260 irreducible k-points) on 4 vCPUs (AMD EPYC), summing to 11 s.", "Together these used 3.0 vCPU-hours."]}}